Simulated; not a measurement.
{"property": "binding of a point defect to a dislocation", "host": "Mo", "host_structure": "bcc", "dislocation": "1/2⟨111⟩ edge dislocation", "burgers_vector": "1/2⟨111⟩, 2.71 Å long", "line": "⟨112⟩", "glide_plane": "{110}", "defect": "Mn in place of Mo", "series": ["Substitutes for Mo, and its vacancy, at the 1/2⟨111⟩ edge dislocation in Mo, by defect", "Mn in place of Mo at the dislocations of Mo, by dislocation", "Substitutional Mn at the 1/2⟨111⟩ edge dislocation in bcc elements, by host"], "definition": "The defect's energy in the perfect crystal less that at its best place found at the core, each over the same cell without it, so that a positive value means attraction. The defect is defined by the atoms added and removed, and may take any shape.", "cell": "A periodic cell of 609 atoms, 7.7 Å long along the line, has two straight dislocations of opposite sign. Each lies 24 Å from the nearest other, and the cell was strained to cancel its mean normal stresses across the line, which leaves shear stresses of up to 0.1 GPa. One dislocation takes the defect.", "method": "Plane-wave PAW DFT in our DFT code, at 0 K, with no vibrations or spin–orbit coupling. Every run has a cutoff of 330 eV (the middle of its fade, and below the program's default for many elements) and Gaussian smearing of 0.25 eV. PBEsol relaxed the structures, at its own lattice. The values in r²SCAN and RPBE are single points on those, scaled to each one's own volume. Each supercell's energy follows our DFT code's search for lower electronic states, magnetic ones included. The reference is a perfect supercell of 216 atoms with the same length along the line. Forces are under 0.02 eV/Å, with the atoms over 11 Å across the line from the defect held, on a 1×1×2 k-mesh that is shifted by a quarter step. Half-shifted meshes of 1×2×7 and 3×3×8 in the two cells, run from the same moments with no new search, change PBEsol's binding by +0.02 eV, which is added to each method's value. They also decide between places within 0.08 eV.", "search": "At the core the learned potential PET-OMat made 48 relaxations, from unlike sites and from random leaps. DFT relaxed 6 structures: the lowest of those and some sites picked for their strain or bonding. The perfect crystal was searched likewise, with 1 in DFT.", "known_errors": "This kind of calculation narrowly missed its check against measurements. r²SCAN gave 9 of 13 bindings within a factor of 1.5 (median error 18%), while H in Al, N in Fe, O in Ta and Ag in Al were 36 to 70% too weak. Differences between like cases had 13 of 16 signs right, but a median error of 53%, where 50% was allowed. That covers only the hosts Al, Fe, Ni, Cu, Ag, Ta and W. In a test with embedded-atom potentials, this cell bound a vacancy 6% more strongly in W and 2% more strongly in Fe than a cell over twice as wide. In 5 DFT repeats, a line at least half as long again changed the binding by 0.015 eV (3%) on average. In 11 random cases, a search twice as wide and from another seed changed none by over 0.03 eV (3%). On nine bindings in Al, Cu, Mo and W, eight of them in smaller cells, r²SCAN in VASP differed by 0.012 eV (2%) on average, and by at most 0.035 eV (9%). On 27 in Al, Nb and Ta it differed by 0.029 eV (4%) on average, and most for Fe, whose moments differed too: by 0.12 eV (14%) in Ta, and by 0.23 eV in Nb, where our DFT code found no binding. In 58 tests of r²SCAN, PBEsol and RPBE on small cells, these settings gave forces within 0.5% of those at 600 eV with the default cores.", "doubts": ["Some of these results are doubtful; see the notes after them."], "binding_energy_eV": {"PBEsol": 1.07, "r²SCAN": 0.62, "RPBE": 0.8}, "agreement": "All find attraction. They span 0.45 eV, or 54% of their mean size.", "by_place": {"about": "PBEsol's binding at each unlike place that it relaxed, on the relaxations' mesh, plus the finer meshes' change of the best place's binding. So the other rows can be 0.1 eV off.", "columns": ["x from the core's middle (Å)", "y", "the clean site's volume (% over the crystal's)", "nearest atoms", "binding (eV)"], "rows": [[-0.2, -0.8, -3.3, "12 Mo at 2.37–2.95 Å", 1.07], [0.7, -0.8, -3.4, "10 Mo at 2.36–2.93 Å", 1.05], [-1.9, -0.7, -2.7, "8 Mo at 2.34–2.91 Å", 0.9], [-0.2, -2.9, -4.9, "14 Mo at 2.55–3.11 Å", 0.37], [0.3, 1.8, 15.5, "10 Mo at 2.60–3.22 Å", 0.07], [-4.7, -13.9, 0.0, "14 Mo at 2.68–3.11 Å", -0.02, "between the dislocations"]]}, "structures_in_PBEsol": {"about": "Of the main states. Atoms are given in Å from the guest, with z along the line, and at the core y normal to {110}. The crystal's nearest neighbours are 2.71 Å apart. A Löwdin charge depends on its basis, and suits only a comparison of the two places.", "clean_core": {"atoms_unlike_the_crystal's_by_common_neighbour_analysis_in_7.67_ang_of_line": {"other": 12}}, "at_the_core": {"ang_from_the_core's_middle": 0.8, "side": "the extra half-plane's (compressed)", "clean_site's_Voronoi_volume_percent_over_the_crystal's": -3.3, "nearest_atoms": "12 Mo at 2.37–2.95 Å", "ang_off_its_site": 0.17, "host_atoms_that_moved_over_0.3_bonds": 0, "Lowdin_charge_e": 0.29, "moment_added_to_the_cell_muB": 0.0, "atoms": ["Mn 0.00 0.00 0.00", "Mo 2.35 0.31 0.06", "Mo -2.35 0.33 -0.06", "Mo -0.86 -2.03 1.27", "Mo 0.85 -2.03 -1.27", "Mo 0.80 0.17 2.58", "Mo -0.80 0.18 -2.58", "Mo 0.54 2.46 1.25", "Mo -0.60 2.46 -1.25", "Mo -1.72 -2.01 -1.28", "Mo 1.71 -2.02 1.28", "Mo 1.61 0.21 -2.45", "Mo -1.61 0.23 2.46", "Mo 2.69 2.60 -1.23", "Mo -2.72 2.61 1.23"]}, "in_the_perfect_crystal": {"nearest_atoms": "14 Mo at 2.70–3.10 Å", "ang_off_its_site": 0.0, "host_atoms_that_moved_over_0.3_bonds": 0, "Lowdin_charge_e": 0.42, "moment_added_to_the_cell_muB": 2.2, "guest's_Hirshfeld_moment_muB": 2.1, "atoms": ["Mn 0.00 0.00 0.00", "Mo -0.90 2.20 1.27", "Mo 2.70 0.00 0.00", "Mo 0.90 -2.20 -1.28", "Mo -2.70 0.00 0.00", "Mo -0.90 -2.21 1.28", "Mo 0.90 2.21 -1.28", "Mo 0.90 0.00 2.55", "Mo -0.90 0.00 -2.55", "Mo -1.79 0.00 2.52", "Mo 1.78 -2.19 1.27", "Mo 1.79 2.19 1.26", "Mo 1.79 0.00 -2.53", "Mo -1.79 2.19 -1.27", "Mo -1.79 -2.19 -1.27"]}}, "notes_on_the_results": {"doubts": ["The defect's moment at the core is 2.1 μB in r²SCAN, but its structure was relaxed with 0.0."]}, "run_times": ["PBEsol relaxation of the host alone in the dipole's cell, with a search for lower electronic states, in our DFT code (609 atoms): 185 s on one H200.", "a search of a defect's sites and shapes, with the learned potential PET-OMat, 2 runs (216 to 609 atoms): 55 to 71 s each on 16 vCPUs (AMD EPYC).", "PBEsol relaxation of the defect in the dipole's cell, with a search for lower electronic states, in our DFT code, 6 runs (609 atoms): 166 to 249 s each on one H200.", "PBEsol single point of the host alone in the dipole's cell, on a finer mesh, in our DFT code (609 atoms): 42 s on one H200.", "PBEsol single point of the defect in the dipole's cell, on a finer mesh, in our DFT code, 2 runs (609 atoms): 49 to 51 s each on one H200.", "r²SCAN single point of the defect in the dipole's cell, with a search for lower electronic states, in our DFT code (609 atoms): 181 s on one H200.", "r²SCAN single point of the host alone in the dipole's cell, with a search for lower electronic states, in our DFT code (609 atoms): 339 s on one H100.", "RPBE single point of the defect in the dipole's cell, with a search for lower electronic states, in our DFT code (609 atoms): 169 s on one H200.", "RPBE single point of the host alone in the dipole's cell, with a search for lower electronic states, in our DFT code (609 atoms): 151 s on one H200.", "PBEsol relaxation of the host alone in the perfect supercell, with a search for lower electronic states, in our DFT code (216 atoms): 730 s on 16 vCPUs (AMD EPYC).", "PBEsol relaxation of the defect in the perfect supercell, with a search for lower electronic states, in our DFT code (216 atoms): 868 s on 16 vCPUs (AMD EPYC).", "PBEsol single point of the host alone in the perfect supercell, on a finer mesh, in our DFT code (216 atoms): 25 s on one H200.", "PBEsol single point of the defect in the perfect supercell, on a finer mesh, in our DFT code (216 atoms): 50 s on one H200.", "r²SCAN single point of the defect in the perfect supercell, with a search for lower electronic states, in our DFT code (216 atoms): 889 s on 16 vCPUs (AMD EPYC).", "r²SCAN single point of the host alone in the perfect supercell, with a search for lower electronic states, in our DFT code (216 atoms): 1,361 s on 16 vCPUs (AMD EPYC).", "RPBE single point of the defect in the perfect supercell, with a search for lower electronic states, in our DFT code (216 atoms): 568 s on 16 vCPUs (AMD EPYC).", "RPBE single point of the host alone in the perfect supercell, with a search for lower electronic states, in our DFT code (216 atoms): 723 s on 16 vCPUs (AMD EPYC)."]}